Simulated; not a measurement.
{"material": "P6₃/mmc CuScO₂(11-20) on P-4m2 Ga₂AsP(100) [zincblende (110)]", "family": "junctions of semiconductors and insulators", "design": {"substrate": "Ga2AsP", "film": "CuScO2", "fit": 1}, "method": "One abrupt interface between two stoichiometric slabs in vacuum, at 0 K, with the film strained to the substrate. Indices are on the axes of each space group's standard setting. Each crystal was relaxed beforehand in r²SCAN+rVV10 in VASP. The learned potential PET-MAD ranked its faces and endings, and with D3 chose the arrangement, and but for magnetic metals and some other magnets set the film's thinning and inner displacements and each slab's far face, which DFT holds as they are. r²SCAN+rVV10 in our DFT code (PAW, 480 eV, dipole correction) relaxed up to 6 Å on each side of the interface, and the same atoms of each slab alone, for up to three pairs of endings. The values are those of the pair with the highest work of separation less the cost of its two cuts, which is the potential's less what the bare slabs gain in DFT. Band edges are those of the unstrained bulk crystals in HSE06, plus any spin–orbit shift from r²SCAN in VASP, lined up by the atoms' potentials in each slab's middle, and followed to the interface along any field there.", "check_against_measurements": {"summary": "The valence offsets were compared with published measurements on 103 pairs, whatever face was measured, and the conduction offsets on 40, many of them derived from measured gaps. They were 0.91 and 0.93 eV off (root mean square). Half of the valence offsets were within 0.38 eV, but 19 missed by over 1 eV, and the worst by 3.9 eV. Sorted afterwards, those with a face that is said to be made neutral by a partly filled plane, or with a warning of a field, did no better than predicting no change, and those with a gap of over 6 eV were about 1.2 eV off. The work and the dipole are unchecked. About a fifth of the library was added after this comparison: most of its magnets, ordered alloys and semimetals, every crystal of over 24 atoms, and those with Pr, Nd or a noble gas.", "properties": {"valence offset": {"bar": "missed, with a mean error in a change of 0.92 eV, against a bar of 0.35 and 1.76 for predicting no change", "least_change_taken_as_resolved": "0.95 eV"}, "conduction offset": {"bar": "missed, with a mean error in a change of 0.70 eV, against a bar of 0.35 and 1.42 for predicting no change", "least_change_taken_as_resolved": "0.95 eV"}}}, "warnings": ["Under this face, Ga₂AsP's ordered cell has planes with unlike shares of As and P, where a random alloy's are alike. So its bare levels and the values belong to this ordering and ending, and needn't be the alloy's.", "Ga₂AsP is a small ordered cell, which stands for a crystal whose mixed atoms are usually disordered. Its gap and band edges may differ from a random one's by a few tenths of an eV.", "Nothing tests how far the two crystals would react in time, or whether this interface could be grown. Other faces, endings or oxygen contents can give very different values."], "substrate": {"formula": "Ga2AsP", "space_group": "P-4m2", "lattice_lengths_A": [3.912, 3.912, 5.561], "face": "(100)", "cells_in_the_ending": 1, "outer_planes_before_relaxing": "GaP, GaAs at 2.0 Å", "on_the_relaxed_bare_face": "each element's outermost atom lies at a depth of 0.0 Å for P, 0.5 Å for Ga and 2.1 Å for As", "hse06_gap_eV": 1.76, "r2scan_rvv10_gap_without_spin_orbit_coupling_eV": 1.45, "spin_orbit_coupling_included": true, "bare_ionisation_energy_eV": 5.4, "bare_electron_affinity_eV": 3.64}, "film": {"formula": "CuScO2", "space_group": "P6_3/mmc", "lattice_lengths_A": [3.212, 3.212, 11.378], "face": "(11-20)", "cells_in_the_ending": 1, "outer_planes_before_relaxing": "Cu₂Sc₂O₄, Cu₂Sc₂O₄ at 1.6 Å", "on_the_relaxed_bare_face": "each element's outermost atom lies at a depth of 0.0 Å for O, 0.1 Å for Sc and 0.1 Å for Cu", "note": "The lattice lengths are the unstrained crystal's, and the bare levels the strained film's.", "hse06_gap_eV": 3.65, "r2scan_rvv10_gap_without_spin_orbit_coupling_eV": 2.55, "spin_orbit_coupling_included": true, "bare_ionisation_energy_eV": 4.76, "bare_electron_affinity_eV": 1.1}, "fit": "1 cell of CuScO₂(11-20) on 3 of Ga₂AsP(100), with [1-100] along [001], in 65.3 Å² and 168 atoms; the film is strained by +3.1% and +0.0% in the plane and −1.1% along its normal", "values": {"valence_offset_eV": -1.17, "conduction_offset_eV": 0.72, "work_of_separation_J_per_m2": 1.0, "shortest_distance_across_A": 2.01, "interface_dipole_eV": -1.81, "alignment": "straddling (type I), with the lower conduction edge in Ga₂AsP and the higher valence edge in Ga₂AsP"}, "standard_errors": {}, "definitions": {"valence_offset_eV": "The film's valence edge less the substrate's.", "conduction_offset_eV": "The film's conduction edge less the substrate's.", "work_of_separation_J_per_m2": "The energy to part the interface into two relaxed slabs, with the film still strained.", "shortest_distance_across_A": "The shortest distance between an atom of the substrate and one of the film.", "interface_dipole_eV": "How far joining raises the film's levels against the substrate's, from where a common vacuum level puts them."}, "search": ["the learned potential PET-MAD, with D3's dispersion, relaxed 32 placings of 2 pairs of endings, and has a work of separation of 1.00 J/m² for this one", "Ga₂AsP ends, before relaxing and in one cell of its face, in GaP, GaAs at 2.0 Å", "CuScO₂ ends, before relaxing and in one cell of its face, in Cu₂Sc₂O₄, Cu₂Sc₂O₄ at 1.6 Å", "Ga₂AsP's indices are on its ordered cell's axes, and its (100) is the (110) face of its parent zincblende"], "other_endings": ["in the same DFT with Ga₂AsP ending in GaAs, GaP at 2.0 Å, which ranks 0.27 J/m² behind: valence offset −0.95 eV, conduction offset +0.94 eV, dipole −1.58 eV and work of separation 0.73 J/m², with a bare ionisation energy of 5.39 eV for Ga₂AsP and O–Ga nearest across (its joined cell's furthest atom, of As, moved 0.40 Å)"], "bonding": "shortest distance across 2.01 Å (O–Ga, the film's atom first); contacts within 1.17 times their covalent radii and 0.7 Å of both atoms' shortest: O–Ga 3.1 per nm² at 2.01 Å, Sc–P 3.1 per nm² at 2.59 Å, Cu–P 1.5 per nm² at 2.65 Å, Cu–Ga 1.5 per nm² at 2.65 Å", "structure": {"cell_A": [[0.0, 5.561, 0.0], [-11.737, 0.0, 0.0], [0.0, 0.0, 56.0]], "symbols": "Ga As Ga P Ga As Ga P Ga As Ga P Ga As Ga P Ga As Ga P Ga As Ga P Ga As Ga P Ga As Ga P Ga As Ga P Ga As Ga P Ga As Ga P Ga As Ga P Ga As Ga P Ga As Ga P Ga As Ga P Ga As Ga P Ga As Ga P Ga As Ga P Cu Cu Sc Sc O O O O Cu Cu Sc Sc O O O O Cu Cu Sc Sc O O O O Cu Cu Sc Sc O O O O Cu Cu Sc Sc O O O O Cu Cu Sc Sc O O O O Cu Cu Sc Sc O O O O Cu Cu Sc Sc O O O O Cu Cu Sc Sc O O O O Cu Cu Sc Sc O O O O Cu Cu Sc Sc O O O O Cu Cu Sc Sc O O O O", "substrate_atoms": 72, "positions_from_the_learned_potential_A": [[-5.87, 4.55, 8.2], [-7.82, 0.17, 7.46], [-7.82, 1.43, 9.58], [-5.86, 2.78, 9.73], [-5.86, 4.15, 11.68], [-7.82, 0.04, 11.62], [-7.82, 1.44, 13.61], [-5.87, 2.78, 13.61], [-5.87, 4.12, 15.57], [-7.82, 0.0, 15.57], [-7.82, 1.44, 17.52], [-5.87, 2.78, 17.52], [-5.87, 4.12, 19.48], [-7.82, 0.0, 19.48], [-7.82, 1.44, 21.43], [-5.87, 2.78, 21.43], [-5.87, 4.12, 23.39], [-7.82, 0.0, 23.39], [-7.82, 1.4, 25.4], [-5.87, 2.76, 25.31], [-5.87, 4.12, 27.24], [-7.81, 5.55, 27.4], [-7.76, 1.65, 29.25], [-5.87, 3.04, 29.26], [-1.96, 4.55, 8.2], [-3.91, 0.17, 7.46], [-3.91, 1.43, 9.58], [-1.95, 2.78, 9.73], [-1.95, 4.15, 11.68], [-3.91, 0.04, 11.62], [-3.91, 1.44, 13.61], [-1.96, 2.78, 13.61], [-1.96, 4.12, 15.57], [-3.91, 0.0, 15.57], [-3.91, 1.44, 17.52], [-1.96, 2.78, 17.52], [-1.96, 4.12, 19.48], [-3.91, 0.0, 19.48], [-3.91, 1.44, 21.43], [-1.96, 2.78, 21.43], [-1.96, 4.12, 23.39], [-3.91, 0.0, 23.39], [-3.92, 1.4, 25.4], [-1.98, 2.76, 25.3], [-1.98, 4.11, 27.23], [-3.93, 5.55, 27.4], [-3.99, 1.65, 29.25], [-1.91, 2.74, 29.1], [-9.78, 4.55, 8.2], [-11.74, 0.17, 7.46], [-11.73, 1.43, 9.58], [-9.78, 2.78, 9.73], [-9.78, 4.15, 11.68], [-11.73, 0.04, 11.62], [0.0, 1.44, 13.61], [-9.78, 2.78, 13.61], [-9.78, 4.12, 15.57], [0.0, 0.0, 15.57], [0.0, 1.44, 17.52], [-9.78, 2.78, 17.52], [-9.78, 4.12, 19.48], [0.0, 0.0, 19.48], [0.0, 1.44, 21.43], [-9.78, 2.78, 21.43], [-9.78, 4.12, 23.39], [0.0, 0.0, 23.39], [-0.0, 1.45, 25.34], [-9.77, 2.77, 25.3], [-9.76, 4.11, 27.23], [-0.0, 5.48, 27.24], [-0.0, 1.42, 29.09], [-9.84, 2.74, 29.1], [-5.86, 4.65, 48.37], [-11.73, 2.46, 48.38], [-8.8, 0.77, 48.46], [-2.93, 0.77, 48.46], [-7.7, 4.65, 48.54], [-9.9, 2.45, 48.54], [-1.83, 2.45, 48.53], [-4.03, 4.65, 48.54], [-5.87, 1.64, 46.98], [-11.73, 5.46, 46.97], [-8.8, 3.55, 47.17], [-2.93, 3.55, 47.16], [-7.72, 1.7, 47.06], [-9.88, 5.4, 47.06], [-1.85, 5.4, 47.06], [-4.01, 1.71, 47.06], [-5.87, 4.49, 45.5], [-11.73, 2.61, 45.5], [-8.8, 0.77, 45.43], [-2.93, 0.77, 45.43], [-7.74, 4.48, 45.47], [-9.86, 2.62, 45.47], [-1.88, 2.62, 45.47], [-3.99, 4.49, 45.47], [-5.87, 1.71, 43.91], [-11.74, 5.41, 43.91], [-8.8, 3.55, 43.91], [-2.93, 3.56, 43.91], [-7.74, 1.7, 43.91], [-9.87, 5.4, 43.91], [-1.87, 5.41, 43.91], [-4.0, 1.7, 43.91], [-5.87, 4.49, 42.32], [-11.74, 2.63, 42.32], [-8.8, 0.77, 42.32], [-2.93, 0.77, 42.32], [-7.74, 4.48, 42.32], [-9.87, 2.62, 42.32], [-1.87, 2.63, 42.32], [-4.0, 4.48, 42.32], [-5.87, 1.71, 40.73], [-11.74, 5.41, 40.73], [-8.8, 3.55, 40.73], [-2.93, 3.56, 40.73], [-7.74, 1.7, 40.73], [-9.87, 5.4, 40.73], [-1.87, 5.41, 40.73], [-4.0, 1.7, 40.73], [-5.87, 4.49, 39.14], [-11.74, 2.63, 39.14], [-8.8, 0.77, 39.14], [-2.93, 0.77, 39.14], [-7.74, 4.48, 39.14], [-9.87, 2.62, 39.14], [-1.87, 2.63, 39.14], [-4.0, 4.48, 39.14], [-5.87, 1.71, 37.56], [-11.74, 5.41, 37.56], [-8.8, 3.55, 37.56], [-2.93, 3.56, 37.56], [-7.74, 1.7, 37.56], [-9.87, 5.4, 37.56], [-1.87, 5.41, 37.56], [-4.0, 1.7, 37.56], [-5.87, 4.47, 35.99], [-11.73, 2.62, 35.96], [-8.8, 0.77, 35.97], [-2.93, 0.77, 35.97], [-7.73, 4.48, 35.98], [-9.86, 2.62, 35.97], [-1.87, 2.62, 35.97], [-4.01, 4.48, 35.98], [-5.87, 1.72, 34.35], [-11.74, 5.4, 34.45], [-8.78, 3.55, 34.44], [-2.96, 3.55, 34.44], [-7.73, 1.7, 34.39], [-9.86, 5.38, 34.41], [-1.87, 5.39, 34.41], [-4.0, 1.7, 34.39], [-5.87, 4.42, 32.85], [-11.74, 2.58, 32.94], [-8.81, 0.75, 32.76], [-2.92, 0.75, 32.76], [-7.73, 4.47, 32.79], [-9.88, 2.61, 32.84], [-1.85, 2.61, 32.84], [-4.0, 4.47, 32.79], [-5.87, 1.84, 31.54], [-11.73, 5.45, 31.25], [-8.94, 3.59, 31.37], [-2.79, 3.59, 31.37], [-7.75, 1.69, 31.24], [-9.93, 5.32, 31.38], [-1.8, 5.32, 31.38], [-3.98, 1.7, 31.24]], "relaxed_positions_A": [[-5.87, 4.55, 8.2], [-7.82, 0.17, 7.46], [-7.82, 1.43, 9.58], [-5.86, 2.78, 9.73], [-5.86, 4.15, 11.68], [-7.82, 0.04, 11.62], [-7.82, 1.44, 13.61], [-5.87, 2.78, 13.61], [-5.87, 4.12, 15.57], [-7.82, 0.0, 15.57], [-7.82, 1.44, 17.52], [-5.87, 2.78, 17.52], [-5.87, 4.12, 19.48], [-7.82, 0.0, 19.48], [-7.82, 1.44, 21.43], [-5.87, 2.78, 21.43], [-5.87, 4.12, 23.39], [-7.82, 0.0, 23.39], [-7.82, 1.41, 25.39], [-5.87, 2.76, 25.31], [-5.87, 4.12, 27.22], [-7.8, 5.57, 27.4], [-7.75, 1.66, 29.25], [-5.87, 3.07, 29.27], [-1.96, 4.55, 8.2], [-3.91, 0.17, 7.46], [-3.91, 1.43, 9.58], [-1.95, 2.78, 9.73], [-1.95, 4.15, 11.68], [-3.91, 0.04, 11.62], [-3.91, 1.44, 13.61], [-1.96, 2.78, 13.61], [-1.96, 4.12, 15.57], [-3.91, 0.0, 15.57], [-3.91, 1.44, 17.52], [-1.96, 2.78, 17.52], [-1.96, 4.12, 19.48], [-3.91, 0.0, 19.48], [-3.91, 1.44, 21.43], [-1.96, 2.78, 21.43], [-1.96, 4.12, 23.39], [-3.91, 0.0, 23.39], [-3.91, 1.41, 25.39], [-1.97, 2.77, 25.31], [-1.98, 4.12, 27.23], [-3.93, 5.57, 27.4], [-3.99, 1.66, 29.25], [-1.9, 2.74, 29.11], [-9.78, 4.55, 8.2], [-11.74, 0.17, 7.46], [-11.73, 1.43, 9.58], [-9.78, 2.78, 9.73], [-9.78, 4.15, 11.68], [-11.73, 0.04, 11.62], [0.0, 1.44, 13.61], [-9.78, 2.78, 13.61], [-9.78, 4.12, 15.57], [0.0, 0.0, 15.57], [0.0, 1.44, 17.52], [-9.78, 2.78, 17.52], [-9.78, 4.12, 19.48], [0.0, 0.0, 19.48], [0.0, 1.44, 21.43], [-9.78, 2.78, 21.43], [-9.78, 4.12, 23.39], [0.0, 0.0, 23.39], [-0.0, 1.46, 25.34], [-9.76, 2.77, 25.31], [-9.76, 4.12, 27.24], [-0.0, 5.48, 27.25], [-0.0, 1.4, 29.12], [-9.84, 2.74, 29.11], [-5.86, 4.65, 48.39], [-11.73, 2.47, 48.39], [-8.8, 0.77, 48.47], [-2.93, 0.78, 48.47], [-7.7, 4.65, 48.55], [-9.9, 2.46, 48.55], [-1.83, 2.46, 48.55], [-4.03, 4.65, 48.55], [-5.87, 1.65, 47.0], [-11.73, 5.47, 46.99], [-8.8, 3.56, 47.18], [-2.93, 3.56, 47.18], [-7.72, 1.71, 47.07], [-9.88, 5.4, 47.07], [-1.85, 5.4, 47.07], [-4.01, 1.71, 47.08], [-5.87, 4.5, 45.51], [-11.73, 2.61, 45.51], [-8.8, 0.77, 45.44], [-2.93, 0.78, 45.44], [-7.74, 4.49, 45.49], [-9.86, 2.62, 45.49], [-1.87, 2.62, 45.49], [-3.99, 4.49, 45.49], [-5.87, 1.71, 43.92], [-11.73, 5.42, 43.92], [-8.8, 3.55, 43.92], [-2.93, 3.56, 43.92], [-7.74, 1.7, 43.92], [-9.86, 5.4, 43.92], [-1.87, 5.41, 43.92], [-4.0, 1.7, 43.92], [-5.87, 4.5, 42.33], [-11.73, 2.64, 42.33], [-8.8, 0.77, 42.33], [-2.93, 0.78, 42.33], [-7.74, 4.49, 42.33], [-9.86, 2.62, 42.33], [-1.87, 2.63, 42.33], [-4.0, 4.48, 42.33], [-5.87, 1.71, 40.75], [-11.73, 5.42, 40.74], [-8.8, 3.55, 40.75], [-2.93, 3.56, 40.75], [-7.74, 1.7, 40.75], [-9.86, 5.4, 40.75], [-1.87, 5.41, 40.75], [-4.0, 1.7, 40.75], [-5.87, 4.5, 39.16], [-11.73, 2.64, 39.16], [-8.8, 0.77, 39.16], [-2.93, 0.78, 39.16], [-7.74, 4.49, 39.16], [-9.86, 2.62, 39.16], [-1.87, 2.63, 39.16], [-4.0, 4.48, 39.16], [-5.87, 1.71, 37.57], [-11.73, 5.42, 37.57], [-8.8, 3.55, 37.57], [-2.93, 3.56, 37.57], [-7.74, 1.7, 37.57], [-9.86, 5.4, 37.57], [-1.87, 5.41, 37.57], [-4.0, 1.7, 37.57], [-5.87, 4.48, 36.0], [-11.74, 2.63, 35.98], [-8.8, 0.78, 35.98], [-2.93, 0.78, 35.98], [-7.73, 4.49, 36.0], [-9.87, 2.63, 35.99], [-1.86, 2.63, 35.99], [-4.01, 4.49, 36.0], [-5.87, 1.71, 34.34], [-11.74, 5.39, 34.45], [-8.78, 3.55, 34.45], [-2.96, 3.56, 34.44], [-7.74, 1.71, 34.4], [-9.87, 5.39, 34.43], [-1.87, 5.39, 34.43], [-4.0, 1.71, 34.4], [-5.87, 4.45, 32.86], [-11.74, 2.62, 32.93], [-8.82, 0.75, 32.77], [-2.92, 0.76, 32.77], [-7.73, 4.47, 32.81], [-9.88, 2.62, 32.85], [-1.85, 2.62, 32.85], [-4.0, 4.48, 32.81], [-5.87, 1.8, 31.59], [-11.74, 5.42, 31.28], [-8.92, 3.59, 31.37], [-2.81, 3.59, 31.37], [-7.74, 1.69, 31.26], [-9.94, 5.31, 31.39], [-1.8, 5.32, 31.39], [-3.99, 1.7, 31.26]], "largest_force_eV_per_A": 0.065}, "run_times": ["structure search with the learned potential PET-MAD and D3 (168 atoms): 505 s on 16 vCPUs (AMD EPYC).", "r²SCAN+rVV10 potentials and edges of a bulk crystal in our DFT code, 2 runs (4 to 8 atoms): 4 to 7 s each on 16 vCPUs (AMD EPYC, Intel Xeon).", "HSE06 band edges of a bulk crystal in our DFT code, 2 runs (4 to 8 atoms): 6 s each on 16 vCPUs (AMD EPYC).", "r²SCAN+rVV10 relaxation of a slab in our DFT code, 5 runs (72 to 168 atoms): 64 to 1,168 s each on 16 vCPUs (AMD EPYC, Intel Xeon).", "r²SCAN+rVV10 single point of a slab in our DFT code, 5 runs (72 to 168 atoms): 48 to 272 s each on 16 vCPUs (AMD EPYC, Intel Xeon)."]}